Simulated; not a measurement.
{"series": "Thermal ALD on PtSi(011) from Pt(CH3)3Cp", "what_changes": "the co-reactant", "about": "These values are gathered from the members' own records, and the series may have further members that aren't given here. A pair of members is compared in the methods that have both. The methods disagree on it if two put it in opposite orders, each by more than any stated margin, and it's otherwise too close to tell if one is within that margin. Signs are counted likewise. A percentage is null where the mean size is within the margin. Agreement between methods doesn't show that they're right.", "quantities": [{"quantity": "the width of the film's window of self-limited growth up to 400 °C, in K (25 for each temperature in it)", "methods_and_checks": ["Our own mean-field simulations of thermal ALD on one face of the film, every 25 °C from 50 to 650 °C, with rate constants from plane-wave DFT: rev-vdW-DF2's structures and vibrations, and each functional's single points. Doses are 10 Pa of the precursor for 2 s and 100 Pa of each co-reactant for 10 s. optB88-vdW is close kin to rev-vdW-DF2, and RPBE has no dispersion, which can give a molecule a false barrier to landing. The model has only the film's own surface and buries free carbon only where a quantity says so, so it can miss the decomposition that ends a real window. It assumes that by-products never return, so that an uphill cycle can run, that a dose of Si or B limits itself, and that just one layer of a compound film can react in a cycle, and mixes freely. It also assumes that H and a co-reactant's own species don't crowd the precursor's, though in DFT's layers they do. Many windows rest on that, so a note gives rev-vdW-DF2's value with shared crowding where it differs. Each cycle has its own list of steps, whose choice can change a carbon-bearing precursor's growth hundreds of times, and decide whether there is any. A full layer can jam, since a step's products need their whole size in it, which can give a false lack of growth. Growth can be very sensitive to those sizes: making one residue 7% smaller cut one cycle's a hundredfold, and giving fragments that differ only in H their own sizes, in place of one, moved some onsets by over 200 K, in several functionals alike. Growth counts as the film's where it's near its composition, the precursor doesn't go on depositing with its residues, and no one foreign solid stays favoured, with over one atom a nm² of its foreign elements on the face, through all the doses (in unlimited growth, the precursor's) of the last cycle, or of most of the last ones where they swing. One usually is after some dose, so a real film may be impure. Growth doesn't count as self-limited where a longer dose of the precursor, or of a co-reactant with Al or Zn, was found to raise the deposit steeply, to several layers. All four functionals put every checked deposition from a halide, a carbonyl or RuO4 too far uphill, by about half of its enthalpy's mean size, so a lack of growth, or etching, may be false even where they agree. This model missed our pass mark against published processes (70% of each outcome right, and temperatures within 50 K, better than guessing their median and 75% in order). So did an earlier version, whose cases guided its changes. It ran at its own doses, on flat faces, and is fitted to no case, but wasn't built blind to any. Growth counted, self-limited or not, at any temperature that the paper tried, unless one foreign solid stayed favoured. The figures are rev-vdW-DF2's. Its new cases are too few for a pass. Of 6 processes that grew the metal, it grew it in 3, but all of those are just old cases with one more dose. In 6 that grew an oxide or a nitride, it grew no metal, but nothing else either. For 7 precursors, its temperatures of decomposition were a mean 219 K from the published ones (42% of the absolute temperature; +162 K with its sign), or 120 K (23%; +40 K) if their carbon can become graphite, against 85 K for guessing their median. Many of the published ones are only upper bounds, and one is disputed. On the old cases, which are no test of the changes, it grew the metal in 19 of the 24 that did (RPBE in 4, and rev-vdW-DF2 in 2 if every adsorbate crowds every other), and wrongly in 3 of the 11 that didn't. It was off by 78 K (16%; +58 K) in 18 lowest reported temperatures of growth, against 47 K for guessing, and by 267 K (50%; +255 K) in 8 of decomposition, or 126 K (24%; +37 K) with graphite, against 86 K. Temperatures outside 50 to 650 °C count as those ends, and without graphite 9 of the 15 precursors didn't decompose below 650 °C. Most of the processes that grew the metal burn the ligands of Ru, Rh or Ir, and none confirms the model's growth from a chloride, or of a silicide or an aluminide. The model also missed our pass mark on published processes for Co, Cu, Ni, Pt, W and four nitrides, with no silicide or aluminide among them. They were listed beforehand, but the model was then changed after runs on closely related cycles, and a few weren't calculated. In rev-vdW-DF2 it grew the metal in 13 of 15 that did (7 if every adsorbate crowds every other, and 4 in RPBE), though two of those were only a Cu precursor's own decomposition. The count stayed at 13 until more of nitrogen's steps were added, which made it 14, but that came after these results had been seen, so the gain is no test. It grew the metal in just 2 of 12 more that had been set aside as poorer tests. It grew a conducting nitride in 2 of 10 that did, and only from 450 °C. Of 28 that gave an oxide, another nitride or nothing, it wrongly grew the conductor in 11 (4 with that crowding), and nothing in 14. With O₂ or O₃ as the only co-reactant, all 12 processes of Co, Cu, Ni and W really gave oxides, but it gave the metal in 7. It was off by a mean 122 K (23% of the absolute temperature; +89 K with its sign) in 11 lowest reported temperatures of growth, most of all on the nitrides, against 79 K for guessing their median. In 11 temperatures of decomposition, many only bounds and none on Cu or Ni, it was off by 264 K (51%; +264 K), or 135 K (26%; +84 K) with graphite, against 66 K. Those figures count as 650 °C the 2 that didn't grow below that, and the 7 that didn't decompose (1 with graphite)."], "members": [{"member": "Si2Cl6 and then H2", "note": "The precursor's carbon has no sink in the model's main runs, so any that stays shuts the face, and limits the growth by assumption. A lack of deposition by the precursor alone, or a window's upper end, is therefore no sign that it's stable. In the other limit, if its carbon can also become graphite with no barrier, which may be too easy, the precursor alone first goes on depositing at 650 °C in rev-vdW-DF2. Only bare C atoms and chains become graphite, so any other fragments can jam the face, and delay that by over 100 K. At 350 °C in rev-vdW-DF2, where no growth is given, Pt starts to deposit within 200 more cycles, though perhaps not as the pure film. A functional was run so long at one temperature at most, so growth may start late at others too. Near or below the simulated amounts of Pt*, DFT's layers rebuild the face or react, so their saturation is unsure, and a real face may go on reacting.", "rev-vdW-DF2": 0.0, "r²SCAN+rVV10": 0.0, "optB88-vdW": 0.0, "RPBE": 0.0}, {"member": "Si2H6", "note": "The precursor's carbon has no sink in the model's main runs, so any that stays shuts the face, and limits the growth by assumption. A lack of deposition by the precursor alone, or a window's upper end, is therefore no sign that it's stable. In the other limit, if its carbon can also become graphite with no barrier, which may be too easy, the precursor alone first goes on depositing at 650 °C in rev-vdW-DF2. Only bare C atoms and chains become graphite, so any other fragments can jam the face, and delay that by over 100 K. Near or below the simulated amounts of Si*, DFT's layers rebuild the face or react, so their saturation is unsure, and a real face may go on reacting.", "rev-vdW-DF2": 0.0, "r²SCAN+rVV10": 0.0, "optB88-vdW": 0.0, "RPBE": 0.0}, {"member": "Si3H8", "note": "The precursor's carbon has no sink in the model's main runs, so any that stays shuts the face, and limits the growth by assumption. A lack of deposition by the precursor alone, or a window's upper end, is therefore no sign that it's stable. In the other limit, if its carbon can also become graphite with no barrier, which may be too easy, the precursor alone first goes on depositing at 650 °C in rev-vdW-DF2. Only bare C atoms and chains become graphite, so any other fragments can jam the face, and delay that by over 100 K. Near or below the simulated amounts of Si*, DFT's layers rebuild the face or react, so their saturation is unsure, and a real face may go on reacting.", "rev-vdW-DF2": 0.0, "r²SCAN+rVV10": 0.0, "optB88-vdW": 0.0, "RPBE": 0.0}, {"member": "SiCl4 and then H2", "note": "The precursor's carbon has no sink in the model's main runs, so any that stays shuts the face, and limits the growth by assumption. A lack of deposition by the precursor alone, or a window's upper end, is therefore no sign that it's stable. In the other limit, if its carbon can also become graphite with no barrier, which may be too easy, the precursor alone first goes on depositing at 650 °C in rev-vdW-DF2. Only bare C atoms and chains become graphite, so any other fragments can jam the face, and delay that by over 100 K. At 350 °C in rev-vdW-DF2, where no growth is given, Pt starts to deposit within 200 more cycles, though perhaps not as the pure film. A functional was run so long at one temperature at most, so growth may start late at others too. Near or below the simulated amounts of Pt*, DFT's layers rebuild the face or react, so their saturation is unsure, and a real face may go on reacting.", "rev-vdW-DF2": 0.0, "r²SCAN+rVV10": 0.0, "optB88-vdW": 0.0, "RPBE": 0.0}, {"member": "SiH2Cl2", "note": "The precursor's carbon has no sink in the model's main runs, so any that stays shuts the face, and limits the growth by assumption. A lack of deposition by the precursor alone, or a window's upper end, is therefore no sign that it's stable. In the other limit, if its carbon can also become graphite with no barrier, which may be too easy, the precursor alone first goes on depositing at 650 °C in rev-vdW-DF2. Only bare C atoms and chains become graphite, so any other fragments can jam the face, and delay that by over 100 K. ", "rev-vdW-DF2": 0.0, "r²SCAN+rVV10": 0.0, "optB88-vdW": 0.0, "RPBE": 0.0}, {"member": "SiH2I2", "note": "The precursor's carbon has no sink in the model's main runs, so any that stays shuts the face, and limits the growth by assumption. A lack of deposition by the precursor alone, or a window's upper end, is therefore no sign that it's stable. In the other limit, if its carbon can also become graphite with no barrier, which may be too easy, the precursor alone first goes on depositing at 650 °C in rev-vdW-DF2. Only bare C atoms and chains become graphite, so any other fragments can jam the face, and delay that by over 100 K. ", "rev-vdW-DF2": 0.0, "r²SCAN+rVV10": 0.0, "optB88-vdW": 0.0, "RPBE": 0.0}, {"member": "SiH3CH3", "note": "The precursor's carbon has no sink in the model's main runs, so any that stays shuts the face, and limits the growth by assumption. A lack of deposition by the precursor alone, or a window's upper end, is therefore no sign that it's stable. In the other limit, if its carbon can also become graphite with no barrier, which may be too easy, the precursor alone first goes on depositing at 650 °C in rev-vdW-DF2. Only bare C atoms and chains become graphite, so any other fragments can jam the face, and delay that by over 100 K. Near or below the simulated amounts of Si*, DFT's layers rebuild the face or react, so their saturation is unsure, and a real face may go on reacting.", "rev-vdW-DF2": 0.0, "r²SCAN+rVV10": 0.0, "optB88-vdW": 0.0, "RPBE": 0.0}, {"member": "SiH3Cl", "note": "The precursor's carbon has no sink in the model's main runs, so any that stays shuts the face, and limits the growth by assumption. A lack of deposition by the precursor alone, or a window's upper end, is therefore no sign that it's stable. In the other limit, if its carbon can also become graphite with no barrier, which may be too easy, the precursor alone first goes on depositing at 650 °C in rev-vdW-DF2. Only bare C atoms and chains become graphite, so any other fragments can jam the face, and delay that by over 100 K. Near or below the simulated amounts of Si*, DFT's layers rebuild the face or react, so their saturation is unsure, and a real face may go on reacting.", "rev-vdW-DF2": 0.0, "r²SCAN+rVV10": 0.0, "optB88-vdW": 0.0, "RPBE": 0.0}, {"member": "SiH3N(CH3)2", "note": "The precursor's carbon has no sink in the model's main runs, so any that stays shuts the face, and limits the growth by assumption. A lack of deposition by the precursor alone, or a window's upper end, is therefore no sign that it's stable. In the other limit, if its carbon can also become graphite with no barrier, which may be too easy, the precursor alone first goes on depositing at 650 °C in rev-vdW-DF2. Only bare C atoms and chains become graphite, so any other fragments can jam the face, and delay that by over 100 K. Near or below the simulated amounts of Si*, DFT's layers rebuild the face or react, so their saturation is unsure, and a real face may go on reacting.", "rev-vdW-DF2": 0.0, "r²SCAN+rVV10": 0.0, "optB88-vdW": 0.0, "RPBE": 0.0}, {"member": "SiH4", "note": "The precursor's carbon has no sink in the model's main runs, so any that stays shuts the face, and limits the growth by assumption. A lack of deposition by the precursor alone, or a window's upper end, is therefore no sign that it's stable. In the other limit, if its carbon can also become graphite with no barrier, which may be too easy, the precursor alone first goes on depositing at 650 °C in rev-vdW-DF2. Only bare C atoms and chains become graphite, so any other fragments can jam the face, and delay that by over 100 K. Near or below the simulated amounts of Si*, DFT's layers rebuild the face or react, so their saturation is unsure, and a real face may go on reacting.", "rev-vdW-DF2": 0.0, "r²SCAN+rVV10": 0.0, "optB88-vdW": 0.0, "RPBE": 0.0}, {"member": "SiH4 and then H2", "note": "The precursor's carbon has no sink in the model's main runs, so any that stays shuts the face, and limits the growth by assumption. A lack of deposition by the precursor alone, or a window's upper end, is therefore no sign that it's stable. In the other limit, if its carbon can also become graphite with no barrier, which may be too easy, the precursor alone first goes on depositing at 650 °C in rev-vdW-DF2. Only bare C atoms and chains become graphite, so any other fragments can jam the face, and delay that by over 100 K. Near or below the simulated amounts of Si*, DFT's layers rebuild the face or react, so their saturation is unsure, and a real face may go on reacting.", "rev-vdW-DF2": 0.0, "r²SCAN+rVV10": 0.0, "optB88-vdW": 0.0, "RPBE": 0.0}, {"member": "SiHCl3 and then H2", "note": "The precursor's carbon has no sink in the model's main runs, so any that stays shuts the face, and limits the growth by assumption. A lack of deposition by the precursor alone, or a window's upper end, is therefore no sign that it's stable. In the other limit, if its carbon can also become graphite with no barrier, which may be too easy, the precursor alone first goes on depositing at 650 °C in rev-vdW-DF2. Only bare C atoms and chains become graphite, so any other fragments can jam the face, and delay that by over 100 K. At 350 °C in rev-vdW-DF2, where no growth is given, Pt starts to deposit within 200 more cycles, though perhaps not as the pure film. A functional was run so long at one temperature at most, so growth may start late at others too. Near or below the simulated amounts of Pt*, DFT's layers rebuild the face or react, so their saturation is unsure, and a real face may go on reacting.", "rev-vdW-DF2": 0.0, "r²SCAN+rVV10": 0.0, "optB88-vdW": 0.0, "RPBE": 0.0}], "agreement": {"margin": 25.0, "all methods but RPBE": {"on_each_member's_sign": {"agree": 0, "disagree": 0, "too_close_to_tell": 12}, "on_each_pair's_order": {"agree": 0, "disagree": 0, "too_close_to_tell": 66}}, "all methods": {"on_each_member's_sign": {"agree": 0, "disagree": 0, "too_close_to_tell": 12}, "on_each_pair's_order": {"agree": 0, "disagree": 0, "too_close_to_tell": 66}}, "r²SCAN+rVV10 against rev-vdW-DF2": {"on_each_member's_sign": {"agree": 0, "disagree": 0, "too_close_to_tell": 12}, "on_each_pair's_order": {"agree": 0, "disagree": 0, "too_close_to_tell": 66}, "mean_difference": 0.0, "mean_absolute_difference_as_percent_of_the_mean_size": null, "mean_absolute_difference_in_changes_between_members_as_percent_of_their_mean_size": null}, "optB88-vdW against rev-vdW-DF2": {"on_each_member's_sign": {"agree": 0, "disagree": 0, "too_close_to_tell": 12}, "on_each_pair's_order": {"agree": 0, "disagree": 0, "too_close_to_tell": 66}, "mean_difference": 0.0, "mean_absolute_difference_as_percent_of_the_mean_size": null, "mean_absolute_difference_in_changes_between_members_as_percent_of_their_mean_size": null}, "RPBE against rev-vdW-DF2": {"on_each_member's_sign": {"agree": 0, "disagree": 0, "too_close_to_tell": 12}, "on_each_pair's_order": {"agree": 0, "disagree": 0, "too_close_to_tell": 66}, "mean_difference": 0.0, "mean_absolute_difference_as_percent_of_the_mean_size": null, "mean_absolute_difference_in_changes_between_members_as_percent_of_their_mean_size": null}}}]}